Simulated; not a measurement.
{"series": "Adsorption of single atoms on chlorinated monoclinic HfO₂(-111), with 2.3 terminal Cl and 6.9 bridging Cl per nm²", "what_changes": "the element", "about": "These values are gathered from the members' own records, and the series may have further members that aren't given here. A pair of members is compared in the methods that have both. The methods disagree on it if two put it in opposite orders, each by more than any stated margin, and it's otherwise too close to tell if one is within that margin. Signs are counted likewise. A percentage is null where the mean size is within the margin. Agreement between methods doesn't show that they're right.", "quantities": [{"quantity": "adsorption energy, in eV", "methods_and_checks": ["Plane-wave PAW DFT, with one adsorbate in a periodic slab's cell. A learned potential proposed the poses, r²SCAN+rVV10 relaxed the best, and the other functionals took its lowest structure, which they relaxed again on metals and left as it was elsewhere, so another form may be lower in them. Each value is for the lowest structure found in which the adsorbate stays whole, counted from the clean slab and the free adsorbate, and is negative for binding. A member that reacted in every start, or in effect in its lowest structure, is missing. Reactions weren't searched for and no barrier was calculated, so a member with no remark on a lower product may be only metastable too. Members can also differ in their cell, as each one's coverage shows, and unlike surfaces in their slab's thickness and in how fully they're ended."], "members": [{"member": "H", "note": "0.8 per nm²; H bonded to the surface's Cl at 1.32 Å; its class is unchecked against measurements", "r²SCAN+rVV10": -0.85, "rev-vdW-DF2": -1.05, "RPBE-D3": -1.05, "HSE06-D3": -0.79, "ωB97M-V": -0.58}, {"member": "N", "note": "0.8 per nm²; N bonded to the surface's Hf at 2.18 Å; the search also met a lower product of a reaction, at -1.70 eV in r²SCAN+rVV10; its class is unchecked against measurements", "r²SCAN+rVV10": -0.84, "rev-vdW-DF2": -1.21, "RPBE-D3": -1.01, "HSE06-D3": -0.83, "ωB97M-V": -0.69}, {"member": "O", "note": "0.8 per nm²; O bonded to the surface's Hf at 2.01 Å, with 3 Hf–Cl bonds of the slab opened, reaching below the outermost atoms; its class is unchecked against measurements", "r²SCAN+rVV10": -4.39, "rev-vdW-DF2": -4.83, "RPBE-D3": -4.5, "HSE06-D3": -4.17, "ωB97M-V": -4.39}, {"member": "F", "note": "0.8 per nm²; F bonded to the surface's Hf at 2.14 Å, reaching below the outermost atoms; its class is unchecked against measurements", "r²SCAN+rVV10": -3.25, "rev-vdW-DF2": -3.43, "RPBE-D3": -2.9, "HSE06-D3": -2.8, "ωB97M-V": -2.98}, {"member": "Cl", "note": "0.8 per nm²; Cl partly bonded to the surface's Cl at 2.63 Å; its class is unchecked against measurements", "r²SCAN+rVV10": -0.56, "rev-vdW-DF2": -0.66, "RPBE-D3": -0.5, "HSE06-D3": -0.51, "ωB97M-V": -0.32}], "agreement": {"margin": 0.05, "all methods": {"on_each_member's_sign": {"agree": 5, "disagree": 0}, "on_each_pair's_order": {"agree": 9, "disagree": 0, "too_close_to_tell": 1}}, "rev-vdW-DF2 against r²SCAN+rVV10": {"on_each_member's_sign": {"agree": 5, "disagree": 0}, "on_each_pair's_order": {"agree": 9, "disagree": 0, "too_close_to_tell": 1}, "mean_difference": -0.258, "mean_absolute_difference_as_percent_of_the_mean_size": 13.0, "mean_absolute_difference_in_changes_between_members_as_percent_of_their_mean_size": 8.6}, "RPBE-D3 against r²SCAN+rVV10": {"on_each_member's_sign": {"agree": 5, "disagree": 0}, "on_each_pair's_order": {"agree": 9, "disagree": 0, "too_close_to_tell": 1}, "mean_difference": -0.014, "mean_absolute_difference_as_percent_of_the_mean_size": 9.0, "mean_absolute_difference_in_changes_between_members_as_percent_of_their_mean_size": 13.2}, "HSE06-D3 against r²SCAN+rVV10": {"on_each_member's_sign": {"agree": 5, "disagree": 0}, "on_each_pair's_order": {"agree": 9, "disagree": 0, "too_close_to_tell": 1}, "mean_difference": 0.158, "mean_absolute_difference_as_percent_of_the_mean_size": 8.0, "mean_absolute_difference_in_changes_between_members_as_percent_of_their_mean_size": 10.4}, "ωB97M-V against r²SCAN+rVV10": {"on_each_member's_sign": {"agree": 5, "disagree": 0}, "on_each_pair's_order": {"agree": 9, "disagree": 0, "too_close_to_tell": 1}, "mean_difference": 0.186, "mean_absolute_difference_as_percent_of_the_mean_size": 9.4, "mean_absolute_difference_in_changes_between_members_as_percent_of_their_mean_size": 6.6}}}]}